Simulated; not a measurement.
{"material": "I4/m Nb₅Te₄(110) on R-3c Ga₂O₃(01-12)", "family": "metals on semiconductors and insulators", "design": {"substrate": "Ga2O3 R-3c", "film": "Nb5Te4", "fit": 1}, "method": "One abrupt interface between two stoichiometric slabs in vacuum, at 0 K, with the film strained to the substrate. Indices are on the axes of each space group's standard setting. Each crystal was relaxed beforehand in r²SCAN+rVV10 in VASP. The learned potential PET-MAD ranked its faces and endings, and with D3 chose the arrangement, and but for magnetic metals and some other magnets set the film's thinning and inner displacements and each slab's far face, which DFT holds as they are. r²SCAN+rVV10 in our DFT code (PAW, 480 eV, dipole correction) relaxed up to 6 Å on each side of the interface, and the same atoms of each slab alone, for up to three pairs of endings. The values are those of the pair with the highest work of separation less the cost of its two cuts, which is the potential's less what the bare slabs gain in DFT. Band edges are those of the unstrained bulk crystals in HSE06, plus any spin–orbit shift from r²SCAN in VASP, lined up by the atoms' potentials in each slab's middle, and followed to the interface along any field there.", "check_against_measurements": {"summary": "The barriers were compared with published measurements on 249 pairs, whatever face was measured and with a pair's two barriers related by its measured gap, and were 0.45 eV off for electrons and 0.53 for holes (root mean square), with the largest misses on wide gaps. Their differences between two substrates under one metal beat predicting none, though for electrons only narrowly without the gaps of over 5 eV, but those between two metals on one substrate didn't: they were 0.44 eV off against 0.38, though 70% of those measured at 0.2 eV or more had the right sign. The works were compared with those of 62 pairs, mostly from liquid drops on ceramics or glass and then raised by 28% (the median by which the solid metals' calculated surface energies exceed their liquids' measured surface tensions), and were 0.76 J/m² too high on average, most of all on nitrides, SiC and diamond, and their differences were worse than predicting none (1.04 against 0.54 J/m²). The dipole is unchecked. Where two metals' barriers were calculated to differ by 0.65 eV or more, the measured difference was typically a third of that, so a ranking of metals is the calculation's, and may not hold in real contacts. The 25 electron barriers that were calculated at 0.6 eV or less, with 1.5 eV or more for holes, were 0.5 eV too low on average. About a fifth of the library was added after this comparison: most of its magnets, ordered alloys and semimetals, every crystal of over 24 atoms, and those with Pr, Nd or a noble gas. Eleven electron barriers with those metals, seven of them Cr's, were then 0.77 eV off, or 0.43 without Cr on BN, which was 2.2 eV too low. Three more were stopped unfinished.", "properties": {"electron barrier": {"bar": "missed, with an error in a change of substrate of 0.63 eV, against a bar of 0.40 and 1.31 for predicting no change", "least_change_taken_as_resolved": "0.65 eV"}, "hole barrier": {"bar": "missed, with an error in a change of substrate of 0.80 eV, against a bar of 0.40 and 1.71 for predicting no change", "least_change_taken_as_resolved": "0.8 eV"}}, "failed": {"a barrier's change between two metals on one substrate": "an error of 0.44 eV, against a bar of 0.40 and 0.38 for predicting no change", "work of separation": "an error in a change of 1.04 J/m², against a bar of 0.45 and 0.54 for predicting no change"}}, "known_limit": "Against measurements of liquid metals on crystals with a gap, this method's works of separation did worse than predicting no change. They are those of ideal, clean faces, and can be many times the measured ones, above all on diamond, SiC and nitrides. Our DFT code often warns that a k-mesh, which is shifted off Γ, lacks the crystal's symmetry. For 107 bulk crystals with that warning, the HSE06 gaps were within 0.1 eV of VASP's. Its effect on the slabs is untested.", "warnings": ["Nothing tests how far the two crystals would react in time, or whether this interface could be grown. Other faces, endings or oxygen contents can give very different values."], "substrate": {"formula": "Ga2O3", "space_group": "R-3c", "lattice_lengths_A": [4.985, 4.985, 13.421], "face": "(01-12)", "cells_in_the_ending": 1, "outer_planes_before_relaxing": "O₂, Ga₂ at 0.3 Å, O₂ at 1.1 Å, Ga₂ at 1.9 Å", "on_the_relaxed_bare_face": "each element's outermost atom lies at a depth of 0.0 Å for O and 0.4 Å for Ga", "hse06_gap_eV": 4.63, "r2scan_rvv10_gap_without_spin_orbit_coupling_eV": 3.53, "spin_orbit_coupling_included": true, "bare_ionisation_energy_eV": 8.15, "bare_electron_affinity_eV": 3.51}, "film": {"formula": "Nb5Te4", "space_group": "I4/m", "lattice_lengths_A": [10.336, 10.336, 3.685], "face": "(110)", "cells_in_the_ending": 1, "outer_planes_before_relaxing": "NbTe, Te at 0.9 Å, Nb at 2.0 Å, Nb at 2.5 Å", "on_the_relaxed_bare_face": "each element's outermost atom lies at a depth of 0.0 Å for Te and 1.0 Å for Nb", "note": "The lattice lengths are the unstrained crystal's, and the bare levels the strained film's.", "bare_work_function_eV": 4.02}, "fit": "3 cells of Nb₅Te₄(110) on 3 of Ga₂O₃(01-12), with [1-1-1] along [20-2-1], in 79.6 Å² and 204 atoms; the film is strained by +2.2% and −3.7% in the plane and +0.8% along its normal", "values": {"electron_barrier_eV": 0.55, "hole_barrier_eV": 4.09, "work_of_separation_J_per_m2": 0.72, "shortest_distance_across_A": 2.21, "interface_dipole_eV": -0.05}, "standard_errors": {}, "definitions": {"electron_barrier_eV": "The substrate's conduction edge less the Fermi level.", "hole_barrier_eV": "The Fermi level less the substrate's valence edge.", "work_of_separation_J_per_m2": "The energy to part the interface into two relaxed slabs, with the film still strained.", "shortest_distance_across_A": "The shortest distance between an atom of the substrate and one of the film.", "interface_dipole_eV": "How far joining raises the film's levels against the substrate's, from where a common vacuum level puts them."}, "search": ["the learned potential PET-MAD, with D3's dispersion, relaxed 32 placings, and has a work of separation of 1.01 J/m² for this one", "Ga₂O₃ ends, before relaxing and in one cell of its face, in O₂, Ga₂ at 0.3 Å, O₂ at 1.1 Å, Ga₂ at 1.9 Å", "Nb₅Te₄ ends, before relaxing and in one cell of its face, in NbTe, Te at 0.9 Å, Nb at 2.0 Å, Nb at 2.5 Å"], "other_endings": [], "bonding": "shortest distance across 2.21 Å (Nb–O, the film's atom first); contacts within 1.17 times their covalent radii and 0.7 Å of both atoms' shortest: Nb–O 1.3 per nm² at 2.21 Å, Te–Ga 3.8 per nm² at 2.73–2.95 Å", "structure": {"cell_A": [[4.985, 5.32, 0.0], [-9.971, 5.32, 0.0], [0.0, 0.0, 44.8]], "symbols": "O O Ga Ga O O Ga Ga O O O O Ga Ga O O Ga Ga O O O O Ga Ga O O Ga Ga O O O O Ga Ga O O Ga Ga O O O O Ga Ga O O Ga Ga O O O O Ga Ga O O Ga Ga O O O O Ga Ga O O Ga Ga O O O O Ga Ga O O Ga Ga O O O O Ga Ga O O Ga Ga O O O O Ga Ga O O Ga Ga O O O O Ga Ga O O Ga Ga O O O O Ga Ga O O Ga Ga O O O O Ga Ga O O Ga Ga O O O O Ga Ga O O Ga Ga O O O O Ga Ga O O Ga Ga O O Te Nb Te Nb Nb Nb Te Nb Te Te Nb Te Nb Nb Nb Te Nb Te Te Nb Te Nb Nb Nb Te Nb Te Te Nb Te Nb Nb Nb Te Nb Te Te Nb Te Nb Nb Nb Te Nb Te Te Nb Te Nb Nb Nb Te Nb Te", "substrate_atoms": 150, "positions_from_the_learned_potential_A": [[-4.25, 8.84, 6.73], [-3.22, 6.18, 6.73], [-2.67, 7.96, 7.15], [-4.81, 5.3, 7.15], [-0.96, 6.75, 7.72], [-6.52, 4.09, 7.72], [-5.03, 2.93, 8.53], [-2.45, 5.59, 8.53], [-3.27, 7.51, 8.96], [-4.2, 10.17, 8.96], [-1.72, 5.75, 10.32], [-5.75, 3.09, 10.31], [-4.98, 4.99, 10.68], [-2.49, 7.65, 10.69], [-3.47, 9.11, 11.44], [-4.01, 6.45, 11.44], [-7.48, 5.26, 12.21], [-0.0, 7.92, 12.21], [-5.74, 4.5, 12.54], [-1.74, 7.16, 12.54], [-4.23, 8.08, 13.97], [-3.25, 5.42, 13.97], [-2.49, 7.32, 14.31], [-4.99, 4.66, 14.31], [-0.98, 6.13, 15.07], [-6.5, 3.47, 15.07], [-0.0, 7.6, 15.84], [-7.48, 4.94, 15.84], [-3.25, 6.84, 16.18], [-4.23, 9.5, 16.18], [-6.72, 5.1, 17.6], [-0.76, 7.76, 17.6], [-4.99, 4.33, 17.94], [-2.49, 6.99, 17.94], [-3.48, 8.45, 18.73], [-4.01, 5.79, 18.73], [-7.47, 4.6, 19.47], [-0.01, 7.29, 19.46], [-5.76, 3.83, 19.89], [-1.73, 6.52, 19.85], [-4.23, 7.47, 21.25], [-8.29, 4.7, 21.25], [-2.45, 6.68, 21.61], [-5.01, 4.02, 21.66], [-0.93, 5.5, 22.38], [-1.54, 8.17, 22.51], [0.16, 6.95, 23.07], [-7.66, 4.31, 23.07], [-3.18, 6.13, 23.34], [-4.26, 8.74, 23.76], [0.73, 3.52, 6.73], [-8.21, 6.18, 6.73], [2.32, 2.64, 7.15], [-9.79, 5.3, 7.15], [-5.94, 6.75, 7.72], [3.45, 4.09, 7.72], [-5.03, 8.25, 8.53], [-7.43, 5.59, 8.53], [1.71, 2.19, 8.96], [0.78, 4.85, 8.96], [-6.71, 5.75, 10.32], [-5.75, 8.41, 10.31], [-4.98, 10.3, 10.68], [-7.48, 7.65, 10.69], [1.51, 3.79, 11.44], [0.98, 1.13, 11.44], [2.49, 5.26, 12.21], [-4.99, 7.92, 12.21], [-5.74, 9.82, 12.54], [-6.72, 7.16, 12.54], [0.76, 2.76, 13.97], [-8.23, 5.42, 13.97], [-7.48, 7.32, 14.31], [-4.99, 9.98, 14.31], [-5.97, 6.13, 15.07], [-6.5, 8.79, 15.07], [-4.99, 7.6, 15.84], [2.49, 4.94, 15.84], [-8.23, 6.84, 16.18], [0.76, 4.18, 16.18], [3.25, 5.1, 17.6], [-5.74, 7.76, 17.6], [-4.99, 9.65, 17.94], [-7.48, 6.99, 17.94], [1.51, 3.14, 18.71], [-8.98, 5.78, 18.71], [2.48, 4.61, 19.41], [-4.99, 7.26, 19.45], [-5.79, 9.16, 19.81], [-6.71, 6.49, 19.87], [0.77, 2.06, 21.15], [1.76, 4.82, 21.23], [-7.46, 6.66, 21.62], [-5.08, 9.34, 21.52], [-5.98, 5.5, 22.48], [-6.49, 8.16, 22.42], [-4.86, 6.97, 23.04], [2.36, 4.31, 23.04], [-8.28, 6.1, 23.41], [0.71, 3.42, 23.27], [-4.25, 3.52, 6.73], [1.76, 6.18, 6.73], [-2.67, 2.64, 7.15], [0.18, 5.3, 7.15], [-0.96, 1.43, 7.72], [-1.53, 4.09, 7.72], [-0.04, 2.93, 8.53], [2.54, 5.59, 8.53], [-3.27, 2.19, 8.96], [-4.2, 4.85, 8.96], [3.26, 5.75, 10.32], [-0.77, 3.09, 10.31], [0.0, 4.99, 10.68], [-2.49, 2.33, 10.69], [-3.47, 3.79, 11.44], [0.98, 6.45, 11.44], [-2.49, 5.26, 12.21], [-0.0, 2.6, 12.21], [-0.76, 4.5, 12.54], [-1.74, 1.84, 12.54], [-4.23, 2.76, 13.97], [1.74, 5.42, 13.97], [-2.49, 2.0, 14.31], [-0.0, 4.66, 14.31], [-0.98, 0.81, 15.07], [-1.51, 3.47, 15.07], [-0.0, 2.28, 15.84], [-2.49, 4.94, 15.84], [1.74, 6.84, 16.18], [-4.23, 4.18, 16.18], [-1.74, 5.1, 17.6], [-0.76, 2.44, 17.6], [-0.0, 4.33, 17.94], [-2.49, 1.67, 17.94], [-3.48, 3.12, 18.73], [0.98, 5.79, 18.73], [-2.5, 4.62, 19.46], [0.03, 1.95, 19.41], [-0.77, 3.84, 19.84], [-1.69, 1.17, 19.77], [0.77, 7.36, 21.25], [-3.25, 4.72, 21.22], [-2.45, 1.38, 21.44], [-0.01, 4.03, 21.56], [3.95, 5.46, 22.45], [-1.56, 2.73, 22.42], [0.08, 1.65, 22.96], [-2.57, 4.29, 23.06], [1.59, 5.92, 23.87], [-4.21, 3.42, 23.43], [-1.15, 8.39, 38.07], [-3.75, 7.53, 37.37], [-6.38, 6.6, 37.21], [-7.56, 4.41, 35.91], [-1.92, 6.96, 35.39], [-4.59, 5.94, 35.01], [-5.77, 3.76, 33.75], [-3.39, 8.2, 33.21], [-6.04, 7.23, 32.93], [-2.83, 9.21, 30.68], [-5.48, 8.24, 30.4], [-4.77, 5.58, 29.81], [-6.01, 3.33, 28.62], [-0.17, 5.9, 28.22], [-6.4, 6.76, 27.77], [-7.42, 4.55, 26.44], [-1.79, 7.12, 26.24], [-4.48, 6.18, 25.83], [-4.47, 10.16, 38.07], [2.9, 3.98, 37.37], [0.27, 3.05, 37.21], [-0.91, 0.87, 35.91], [-5.24, 8.73, 35.39], [2.05, 2.4, 35.01], [-9.09, 5.53, 33.75], [3.25, 4.65, 33.21], [0.61, 3.68, 32.93], [3.82, 5.66, 30.68], [1.17, 4.7, 30.4], [1.86, 2.07, 29.88], [-9.3, 5.25, 28.55], [-3.76, 7.8, 28.19], [0.32, 3.15, 27.67], [-0.8, 0.95, 26.27], [-4.94, 8.89, 25.92], [2.33, 2.8, 25.67], [2.17, 6.61, 38.07], [-0.42, 5.76, 37.37], [-3.06, 4.82, 37.21], [-4.23, 2.64, 35.91], [1.41, 5.19, 35.39], [-1.27, 4.17, 35.01], [-2.45, 1.99, 33.75], [-0.07, 6.43, 33.21], [-2.72, 5.46, 32.93], [0.5, 7.44, 30.68], [-2.15, 6.47, 30.4], [-1.41, 3.8, 29.9], [-2.5, 1.6, 28.56], [3.03, 4.2, 28.14], [-2.81, 4.97, 27.76], [-4.13, 2.79, 26.53], [1.47, 5.5, 25.99], [-1.11, 4.47, 25.53]], "relaxed_positions_A": [[-4.25, 8.84, 6.73], [-3.22, 6.18, 6.73], [-2.67, 7.96, 7.15], [-4.81, 5.3, 7.15], [-0.96, 6.75, 7.72], [-6.52, 4.09, 7.72], [-5.03, 2.93, 8.53], [-2.45, 5.59, 8.53], [-3.27, 7.51, 8.96], [-4.2, 10.17, 8.96], [-1.72, 5.75, 10.32], [-5.75, 3.09, 10.31], [-4.98, 4.99, 10.68], [-2.49, 7.65, 10.69], [-3.47, 9.11, 11.44], [-4.01, 6.45, 11.44], [-7.48, 5.26, 12.21], [0.0, 7.92, 12.21], [-5.74, 4.5, 12.54], [-1.74, 7.16, 12.54], [-4.23, 8.08, 13.97], [-3.25, 5.42, 13.97], [-2.49, 7.32, 14.31], [-4.99, 4.66, 14.31], [-0.98, 6.13, 15.07], [-6.5, 3.47, 15.07], [0.0, 7.6, 15.84], [-7.48, 4.94, 15.84], [-3.25, 6.84, 16.18], [-4.23, 9.5, 16.18], [-6.72, 5.1, 17.6], [-0.76, 7.76, 17.6], [-4.99, 4.33, 17.94], [-2.49, 6.99, 17.94], [-3.48, 8.46, 18.69], [-4.01, 5.8, 18.69], [-7.48, 4.6, 19.47], [-0.01, 7.28, 19.47], [-5.74, 3.85, 19.85], [-1.74, 6.53, 19.81], [-4.23, 7.45, 21.21], [-8.29, 4.73, 21.2], [-2.46, 6.68, 21.6], [-5.0, 4.03, 21.65], [-0.94, 5.53, 22.33], [-1.54, 8.18, 22.45], [0.13, 6.98, 23.06], [-7.64, 4.35, 23.03], [-3.2, 6.13, 23.29], [-4.28, 8.82, 23.52], [0.73, 3.52, 6.73], [-8.21, 6.18, 6.73], [2.32, 2.64, 7.15], [-9.79, 5.3, 7.15], [-5.94, 6.75, 7.72], [3.45, 4.09, 7.72], [-5.03, 8.25, 8.53], [-7.43, 5.59, 8.53], [1.71, 2.19, 8.96], [0.78, 4.85, 8.96], [-6.71, 5.75, 10.32], [-5.75, 8.41, 10.31], [-4.98, 10.3, 10.68], [-7.48, 7.65, 10.69], [1.51, 3.79, 11.44], [0.98, 1.13, 11.44], [2.49, 5.26, 12.21], [-4.99, 7.92, 12.21], [-5.74, 9.82, 12.54], [-6.72, 7.16, 12.54], [0.76, 2.76, 13.97], [-8.23, 5.42, 13.97], [-7.48, 7.32, 14.31], [-4.99, 9.98, 14.31], [-5.97, 6.13, 15.07], [-6.5, 8.79, 15.07], [-4.99, 7.6, 15.84], [2.49, 4.94, 15.84], [-8.23, 6.84, 16.18], [0.76, 4.18, 16.18], [3.25, 5.1, 17.6], [-5.74, 7.76, 17.6], [-4.99, 9.65, 17.94], [-7.48, 6.99, 17.94], [1.51, 3.15, 18.68], [-8.98, 5.8, 18.67], [2.49, 4.6, 19.45], [-4.99, 7.27, 19.47], [-5.76, 9.18, 19.83], [-6.72, 6.5, 19.83], [0.76, 2.07, 21.14], [1.74, 4.82, 21.22], [-7.46, 6.68, 21.61], [-5.06, 9.33, 21.62], [-5.98, 5.51, 22.43], [-6.52, 8.17, 22.41], [-4.86, 6.99, 23.05], [2.33, 4.31, 23.07], [-8.28, 6.13, 23.38], [0.68, 3.44, 23.26], [-4.25, 3.52, 6.73], [1.76, 6.18, 6.73], [-2.67, 2.64, 7.15], [0.18, 5.3, 7.15], [-0.96, 1.43, 7.72], [-1.53, 4.09, 7.72], [-0.04, 2.93, 8.53], [2.54, 5.59, 8.53], [-3.27, 2.19, 8.96], [-4.2, 4.85, 8.96], [3.26, 5.75, 10.32], [-0.77, 3.09, 10.31], [0.0, 4.99, 10.68], [-2.49, 2.33, 10.69], [-3.47, 3.79, 11.44], [0.98, 6.45, 11.44], [-2.49, 5.26, 12.21], [0.0, 2.6, 12.21], [-0.76, 4.5, 12.54], [-1.74, 1.84, 12.54], [-4.23, 2.76, 13.97], [1.74, 5.42, 13.97], [-2.49, 2.0, 14.31], [0.0, 4.66, 14.31], [-0.98, 0.81, 15.07], [-1.51, 3.47, 15.07], [0.0, 2.28, 15.84], [-2.49, 4.94, 15.84], [1.74, 6.84, 16.18], [-4.23, 4.18, 16.18], [-1.74, 5.1, 17.6], [-0.76, 2.44, 17.6], [0.0, 4.33, 17.94], [-2.49, 1.67, 17.94], [-3.48, 3.14, 18.69], [0.98, 5.8, 18.7], [-2.51, 4.61, 19.46], [0.02, 1.95, 19.42], [-0.76, 3.85, 19.81], [-1.71, 1.18, 19.77], [0.78, 7.37, 21.22], [-3.26, 4.73, 21.19], [-2.45, 1.37, 21.47], [-0.03, 4.04, 21.56], [3.92, 5.5, 22.44], [-1.57, 2.76, 22.37], [0.08, 1.66, 22.95], [-2.59, 4.29, 23.07], [1.55, 5.96, 23.82], [-4.23, 3.44, 23.39], [-1.21, 8.58, 38.17], [-3.81, 7.72, 37.47], [-6.44, 6.79, 37.31], [-7.62, 4.61, 36.0], [-1.98, 7.15, 35.49], [-4.66, 6.14, 35.11], [-5.83, 3.95, 33.85], [-3.46, 8.39, 33.31], [-6.1, 7.42, 33.03], [-2.89, 9.4, 30.77], [-5.54, 8.44, 30.49], [-4.78, 5.81, 29.84], [-5.99, 3.59, 28.72], [-0.32, 6.18, 28.31], [-6.27, 7.1, 27.79], [-7.44, 4.75, 26.54], [-1.78, 7.27, 26.17], [-4.48, 6.39, 25.79], [-4.54, 10.35, 38.17], [2.84, 4.18, 37.47], [0.2, 3.24, 37.31], [-0.97, 1.06, 36.0], [-5.31, 8.93, 35.49], [1.99, 2.59, 35.11], [-9.16, 5.73, 33.85], [3.19, 4.85, 33.31], [0.54, 3.88, 33.03], [3.76, 5.86, 30.77], [1.11, 4.89, 30.49], [1.78, 2.26, 29.81], [-9.42, 5.25, 28.6], [-3.55, 7.87, 28.25], [0.12, 3.5, 27.66], [-0.96, 1.14, 26.41], [-5.02, 9.06, 26.2], [2.24, 3.04, 25.74], [2.11, 6.81, 38.17], [-0.49, 5.95, 37.47], [-3.12, 5.02, 37.31], [-4.3, 2.83, 36.0], [1.34, 5.38, 35.49], [-1.33, 4.36, 35.11], [-2.51, 2.18, 33.85], [-0.13, 6.62, 33.31], [-2.78, 5.65, 33.03], [0.43, 7.63, 30.77], [-2.22, 6.66, 30.49], [-1.49, 4.01, 29.96], [-2.65, 1.84, 28.67], [2.83, 4.46, 28.22], [-2.82, 5.09, 27.72], [-4.21, 3.0, 26.56], [1.22, 5.72, 25.99], [-1.26, 4.58, 25.45]], "largest_force_eV_per_A": 0.1}, "run_times": ["structure search with the learned potential PET-MAD and D3 (204 atoms): 525 s on 16 vCPUs (Intel Xeon).", "r²SCAN+rVV10 potentials and edges of a bulk crystal in our DFT code (10 atoms): 5 s on 16 vCPUs (AMD EPYC).", "HSE06 band edges of a bulk crystal in our DFT code (10 atoms): 7 s on 16 vCPUs (AMD EPYC).", "r²SCAN+rVV10 relaxation of a slab in our DFT code, 3 runs (54 to 204 atoms): 85 to 1,138 s each on 16 vCPUs (AMD EPYC, Intel Xeon).", "r²SCAN+rVV10 single point of a slab in our DFT code (204 atoms): 417 s on 60 vCPUs (Intel Xeon).", "r²SCAN+rVV10 single point of a slab in our DFT code, 2 runs (54 to 150 atoms): 73 to 395 s each on 16 vCPUs (Intel Xeon)."]}